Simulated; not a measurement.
{"subject": "A substitution in water: the Si–O bond of Si(OSiH₃)(OH)₂–OH, attacked in water by H₃O⁺ (hydrolysis), with 3 further water molecules", "context": "The cluster is a free molecule that stands for one site of SiO₂, with no lattice to hold it. The etchant is met in acid baths. Clusters and etchants are crossed systematically, so this needn't be a workable etch, and one step's rate isn't a film's etch rate.", "cluster_smiles": "O[Si:1](O)(O[SiH3])[OH:2]", "etchant_smiles": "[OH3+:3]", "numbered_atoms": "1 is the centre, 2 leaves it, and 3 or an atom like it attacks. Protons on N, O, S and halogens are free to move, so the names are of the starting forms.", "total_charge": 1, "method": {"search": "A learned potential (OrbMol-v2), with a correction for the solvent that we fitted to DFT, searched at random for the complexes, intermediates and saddles, with protons passing directly or by way of the other molecules. It kept only paths on which the named etchant breaks the named bond, though a water may bind the centre too, and which leave the cluster's other bonds whole. So an attack by another of the molecules, on another bond or on a capping group may be faster. Most of that search ran on a quicker network that we taught to copy the potential, which then refined the lowest. All structures are closed shells, so no path by way of radicals, or of the solid's own electrons and holes, was searched.", "structures_and_vibrations": "B3LYP-D4 in PySCF, in a C-PCM continuum of water with SMD's radii (but at least 2 Å for metals), then converged the lowest candidates, followed each saddle downhill to both its ends by relaxations in short steps, and gave the vibrations, by differences of its forces. Its basis is def2-SVP on H to F, and def2-TZVP on heavier atoms without the main groups' f functions, with diffuse functions on N, chalcogens and halogens. Every structure, vibration and energy here is from DFT or beyond. ", "energies": "Final energies are single points by PySCF, in the def2-TZVPD basis with density fitting, in SMD's continuum of water at 25 °C, with SMD18's radii for Br and I and at least 2 Å for each metal. Elements past Kr have def2's scalar-relativistic core potentials, and there is no other relativity, no spin–orbit coupling and no counterpoise correction. The second continuum is C-PCM, with 1.2 times the van der Waals radii (1.32 Å for H, and at least 2.4 Å for metals) and no surface tensions. The values in a vacuum are on the same structures. There most ions with two or more negative charges don't bind their last electrons, which only the basis holds in. CCSD(T) is a composite estimate of its basis limit in a vacuum, with ωB97M-V's solvation energy added: Hartree–Fock in quadruple zeta, MP2's correlation extrapolated from triple and quadruple zeta (both by PySCF), and Psi4's DLPNO-CCSD(T) less its local MP2 in triple zeta, with its normal cut-offs, but for a tight one on pairs and looser ones on triples. The bases are jun-cc-pV(n+d)Z for H, B to F and Al to Cl, cc-pwCVnZ for the d block, and aug-cc-pwCVnZ less its highest diffuse shell for the heavier p block, with core potentials from Cu on. The d block's outer cores and the heavier p block's d shells are correlated, and other cores are frozen. On 14 small reactions of ours, the local approximation was 0.014 eV (0.6% of their mean size) from canonical CCSD(T) on average, and at most 0.04 eV (3%), and bound every complex a little too weakly.", "charges_and_bond_orders": "Charges, Wiberg's bond orders (both in intrinsic atomic orbitals) and frontier levels are ωB97M-V's in SMD. Atoms are numbered by their lines in that point's own structure, and angles are in degrees.", "free_energies": "A free energy adds to each method's energy the zero-point and thermal terms of a rigid rotor and harmonic oscillator, with Grimme's free-rotor entropy for soft modes, at 1 mol/L. Each state is the lowest arrangement that was found for it, with no symmetry number or entropy of conformers, so values are for one bond. Changes of conformer and of hydrogen bonds, the moves of protons away from an intermediate's centre or within the reactants' and products' complexes, and a metal's uptake of water are all taken to be fast.", "barriers_and_rates": "The barrier is the largest rise in free energy along the path, from the separate reactants, their complex, or any intermediate that is reached before that rise's top. B3LYP-D4, with estimated thermal terms, judges which minima off the path are so reached. But where such a minimum seemed deep enough to raise the barrier, and its way in lay within about 30 kJ/mol of that top, ωB97M-V at 25 °C settles it for all methods. Every method's barrier is along the path that is lowest by ωB97M-V, which needn't be its own lowest. Rates are Eyring's, with no tunnelling or recrossing. The continuum is that of pure water at 25 °C at every temperature, which is a rough stand-in for a hot or concentrated bath, and its own entropy is counted in the energy. Bringing molecules together costs a gas's entropy here, so a barrier from the separate reactants probably grows too fast with temperature, by roughly 15 kJ/mol in 100 K, and these rates give no reliable activation energy."}, "known_errors": "These calculations missed their check against measurements, in every method. On 31 measured rates of molecules in water, ωB97M-V's barriers are 13 kJ/mol (17%) off on average, which is over a hundredfold in rate. It orders 49 of 53 clearly different pairs of molecules' rates rightly, but its differences are about as far off as the measured ones are large. Against 19 etch rates of Si, Ge and their compounds, each taken as one site's barrier, it's 27 kJ/mol (30%) off, and orders only 16 of 21 clear pairs rightly, so it doesn't predict selectivities. Its 22 activation energies are 30 kJ/mol (51%) too low on average. No molecule tested an oxidation, fluoride's attack on Si, or any bond of Si or Ge but Si–O, and nothing tested HfO₂, ZrO₂, a low-k film or any III–V compound but AlN. For Si–O bonds, ωB97M-V's barriers are 13 kJ/mol (19%) too high on average for four methylsiloxanes with H₃O⁺ and OH⁻, but 30 (30%) too low against six etch rates of silica. H₃O⁺ has to stay beside the bond, and one of its own few waters attacks, so its barrier is probably higher than in a bath. Water's own path also runs in such a bath, so a barrier above water's doesn't mean that this etchant slows the step. In our own tests, three new searches in place of the one, with an earlier and less thorough way of following them up, moved 102 barriers by 4 kJ/mol (6%) on average, 13 of them by over 10, and by at most 26. Converging and vibrating the structures again in a triple-zeta basis on every atom moved 21 smaller cases' barriers by 1.2 kJ/mol (1.4%) on average, and by at most 4. The forces leave out the grid's response. Adding it, on a finer grid, moved 34 structures' free energies by 0.3 kJ/mol on average (0.4% of a typical barrier), and by at most 3.", "separate_reactants": {"about": "The zero of every level is the cluster alone at 1 mol/L, and the etchant together with its waters at 1 mol/L, each in the continuum.", "cluster": {"centre": "Si2", "centre's_charge": 1.97, "centre's_neighbours": [{"atoms": "Si2–O4", "group": "OH, which leaves", "length_ang": 1.633, "bond_order": 0.75, "charge": -0.91, "hydrogen_bonds_accepted": 0}, {"atoms": "Si2–O1", "group": "OH", "length_ang": 1.633, "bond_order": 0.75, "charge": -0.91, "hydrogen_bonds_accepted": 0, "angle_from_the_leaving_atom": 102}, {"atoms": "Si2–O3", "group": "OH", "length_ang": 1.638, "bond_order": 0.75, "charge": -0.92, "hydrogen_bonds_accepted": 0, "angle_from_the_leaving_atom": 113}, {"atoms": "Si2–O5", "group": "O(Si)", "length_ang": 1.618, "bond_order": 0.72, "charge": -1.03, "hydrogen_bonds_accepted": 0, "angle_from_the_leaving_atom": 112}], "highest_filled_eV": -11.136, "lowest_empty_eV": 0.59}, "etchant_with_its_waters": {"molecules": "H₃O⁺ + 3 H₂O", "highest_filled_eV": -12.24, "imaginary_modes_counted_as_real_per_cm": ["30i"]}}, "mechanism": "associative: the centre takes a new group, and the bond breaks afterwards", "lowest_path_found": [{"point": "the reactants' complex", "molecules": "Si₂H₆O₄ + H₃O⁺ + 3 H₂O", "energy_without_thermal_terms_by_ωB97M-V_kJ_per_mol": -40.0, "centre": "Si2", "centre's_charge": 1.96, "centre's_neighbours": [{"atoms": "Si2–O6", "group": "OH, which leaves", "length_ang": 1.617, "bond_order": 0.79, "charge": -0.93, "hydrogen_bonds_accepted": 0}, {"atoms": "Si2–O1", "group": "OH", "length_ang": 1.642, "bond_order": 0.72, "charge": -0.88, "hydrogen_bonds_accepted": 1, "angle_from_the_leaving_atom": 108}, {"atoms": "Si2–O3", "group": "OH", "length_ang": 1.645, "bond_order": 0.72, "charge": -0.88, "hydrogen_bonds_accepted": 1, "angle_from_the_leaving_atom": 114}, {"atoms": "Si2–O4", "group": "O(Si)", "length_ang": 1.616, "bond_order": 0.74, "charge": -1.02, "hydrogen_bonds_accepted": 0, "angle_from_the_leaving_atom": 108}], "imaginary_modes_counted_as_real_per_cm": ["11i"]}, {"point": "saddle 1", "what": "Between the two ends of its descents, Si2–O9 forms and H17 moves from O10 to O6.", "unstable_mode_per_cm": "469i", "that_mode_mostly_changes": ["O6–H17", "O10–H17"], "free_energy_at_25_C_kJ_per_mol": {"ωB97M-V": 71.4, "PBE0-D3(BJ)": 68.9, "r²SCAN-D4": 64.5, "LC-ωPBE-D3(BJ)": 70.9, "CCSD(T)": 76.9, "ωB97M-V in C-PCM": 74.1}, "energy_without_thermal_terms_by_ωB97M-V_kJ_per_mol": 4.7, "centre": "Si2", "centre's_charge": 1.9, "centre's_neighbours": [{"atoms": "Si2–O6", "group": "OH, which leaves", "length_ang": 1.77, "bond_order": 0.52, "charge": -0.78, "hydrogen_bonds_accepted": 1}, {"atoms": "Si2–O1", "group": "OH", "length_ang": 1.663, "bond_order": 0.71, "charge": -0.87, "hydrogen_bonds_accepted": 1, "angle_from_the_leaving_atom": 93}, {"atoms": "Si2–O3", "group": "OH", "length_ang": 1.65, "bond_order": 0.75, "charge": -0.91, "hydrogen_bonds_accepted": 0, "angle_from_the_leaving_atom": 90}, {"atoms": "Si2–O4", "group": "O(Si)", "length_ang": 1.638, "bond_order": 0.7, "charge": -1.02, "hydrogen_bonds_accepted": 0, "angle_from_the_leaving_atom": 94}, {"atoms": "Si2–O9", "group": "OH₂", "length_ang": 1.98, "bond_order": 0.36, "charge": -0.7, "hydrogen_bonds_accepted": 0, "angle_from_the_leaving_atom": 177}], "other_changing_bonds": [{"atoms": "O6–H17", "length_ang": 1.229, "bond_order": 0.39}, {"atoms": "O10–H17", "length_ang": 1.184, "bond_order": 0.44}]}, {"point": "intermediate 1", "what": "an adduct", "molecules": "Si₂H₉O₅⁺ + 3 H₂O", "free_energy_at_25_C_kJ_per_mol": {"ωB97M-V": 60.8, "PBE0-D3(BJ)": 62.9, "r²SCAN-D4": 61.3, "LC-ωPBE-D3(BJ)": 60.9, "CCSD(T)": 63.9, "ωB97M-V in C-PCM": 62.9}, "energy_without_thermal_terms_by_ωB97M-V_kJ_per_mol": -4.9, "centre": "Si2", "centre's_charge": 1.9, "centre's_neighbours": [{"atoms": "Si2–O6", "group": "OH₂, which leaves", "length_ang": 1.811, "bond_order": 0.46, "charge": -0.71, "hydrogen_bonds_accepted": 0}, {"atoms": "Si2–O1", "group": "OH", "length_ang": 1.649, "bond_order": 0.74, "charge": -0.91, "hydrogen_bonds_accepted": 0, "angle_from_the_leaving_atom": 89}, {"atoms": "Si2–O3", "group": "OH", "length_ang": 1.647, "bond_order": 0.74, "charge": -0.91, "hydrogen_bonds_accepted": 0, "angle_from_the_leaving_atom": 89}, {"atoms": "Si2–O4", "group": "O(Si)", "length_ang": 1.632, "bond_order": 0.7, "charge": -1.02, "hydrogen_bonds_accepted": 0, "angle_from_the_leaving_atom": 96}, {"atoms": "Si2–O9", "group": "OH₂", "length_ang": 1.946, "bond_order": 0.38, "charge": -0.7, "hydrogen_bonds_accepted": 0, "angle_from_the_leaving_atom": 177}], "imaginary_modes_counted_as_real_per_cm": ["78i"]}, {"point": "saddle 2", "what": "Between the two ends of its descents, Si2–O6 breaks and H19 moves from O7 to O9.", "unstable_mode_per_cm": "344i", "that_mode_mostly_changes": ["O9–H19", "O7–H19"], "free_energy_at_25_C_kJ_per_mol": {"ωB97M-V": 71.0, "PBE0-D3(BJ)": 69.9, "r²SCAN-D4": 66.2, "LC-ωPBE-D3(BJ)": 72.7, "CCSD(T)": 76.6, "ωB97M-V in C-PCM": 69.9}, "energy_without_thermal_terms_by_ωB97M-V_kJ_per_mol": 4.3, "centre": "Si2", "centre's_charge": 1.91, "centre's_neighbours": [{"atoms": "Si2–O6", "group": "OH₂, which leaves", "length_ang": 2.081, "bond_order": 0.31, "charge": -0.7, "hydrogen_bonds_accepted": 0}, {"atoms": "Si2–O1", "group": "OH", "length_ang": 1.633, "bond_order": 0.78, "charge": -0.91, "hydrogen_bonds_accepted": 0, "angle_from_the_leaving_atom": 88}, {"atoms": "Si2–O3", "group": "OH", "length_ang": 1.653, "bond_order": 0.72, "charge": -0.88, "hydrogen_bonds_accepted": 1, "angle_from_the_leaving_atom": 85}, {"atoms": "Si2–O4", "group": "O(Si)", "length_ang": 1.635, "bond_order": 0.7, "charge": -1.02, "hydrogen_bonds_accepted": 0, "angle_from_the_leaving_atom": 85}, {"atoms": "Si2–O7", "group": "OH₂", "length_ang": 1.771, "bond_order": 0.51, "charge": -0.75, "hydrogen_bonds_accepted": 0, "angle_from_the_leaving_atom": 177}], "other_changing_bonds": [{"atoms": "O7–H19", "length_ang": 1.153, "bond_order": 0.47}, {"atoms": "O9–H19", "length_ang": 1.263, "bond_order": 0.36}]}, {"point": "the products' complex", "molecules": "Si₂H₆O₄ + H₃O⁺ + 3 H₂O", "energy_without_thermal_terms_by_ωB97M-V_kJ_per_mol": -40.0, "centre": "Si2", "centre's_charge": 1.96, "centre's_neighbours": [{"atoms": "Si2–O6", "group": "OH₃, which leaves", "length_ang": 4.193, "bond_order": 0, "charge": -0.6, "hydrogen_bonds_accepted": 0}, {"atoms": "Si2–O1", "group": "OH", "length_ang": 1.617, "bond_order": 0.79, "charge": -0.93, "hydrogen_bonds_accepted": 0}, {"atoms": "Si2–O3", "group": "OH", "length_ang": 1.642, "bond_order": 0.72, "charge": -0.88, "hydrogen_bonds_accepted": 1}, {"atoms": "Si2–O4", "group": "O(Si)", "length_ang": 1.615, "bond_order": 0.74, "charge": -1.02, "hydrogen_bonds_accepted": 0}, {"atoms": "Si2–O8", "group": "OH", "length_ang": 1.645, "bond_order": 0.72, "charge": -0.88, "hydrogen_bonds_accepted": 1}]}], "barrier": {"range_over_the_methods_kJ_per_mol": 10.7, "that_range_as_percent_of_ωB97M-V's_barrier": 15, "by_ωB97M-V_it_runs": "from the separate reactants to saddle 1", "its_parts_by_ωB97M-V_kJ_per_mol": {"energy_in_a_vacuum": -37.1, "the_continuum": 41.9, "zero_point_energy": 7.9, "thermal_enthalpy": -5.0, "minus_T_times_entropy": 63.7}, "the_same_rise_by_the_structures'_B3LYP-D4_kJ_per_mol": 79.0}, "rates": [{"celsius": 25, "barrier_by_ωB97M-V_kJ_per_mol": 71.4, "log10_of_the_rate_per_second_with_1_mol_per_L_of_etchant": {"ωB97M-V": 0.3, "PBE0-D3(BJ)": 0.5, "r²SCAN-D4": 1.2, "LC-ωPBE-D3(BJ)": 0.1, "CCSD(T)": -0.7, "ωB97M-V in C-PCM": -0.2}, "log10_of_the_dilute_rate_constant_from_the_separate_reactants_by_ωB97M-V_L_per_mol_s": 0.3}, {"celsius": 80, "barrier_by_ωB97M-V_kJ_per_mol": 82.9, "log10_of_the_rate_per_second_with_1_mol_per_L_of_etchant": {"ωB97M-V": 0.6, "PBE0-D3(BJ)": 0.9, "r²SCAN-D4": 1.4, "LC-ωPBE-D3(BJ)": 0.5, "CCSD(T)": -0.2, "ωB97M-V in C-PCM": 0.2}}, {"celsius": 160, "barrier_by_ωB97M-V_kJ_per_mol": 99.6, "log10_of_the_rate_per_second_with_1_mol_per_L_of_etchant": {"ωB97M-V": 0.9, "PBE0-D3(BJ)": 1.2, "r²SCAN-D4": 1.7, "LC-ωPBE-D3(BJ)": 0.9, "CCSD(T)": 0.3, "ωB97M-V in C-PCM": 0.6}}], "other_saddles_or_held_points": {"about": "These are the structures' own B3LYP-D4 energies, with no thermal terms, above the reactants' complex. None is on the paths above.", "list": [{"between": ["the products' complex", "an adduct"], "is_a_saddle": true, "energy_kJ_per_mol": 56.4, "changing_bonds_ang": ["Si–O 2.21"]}, {"between": ["the reactants' complex", "an adduct"], "is_a_saddle": true, "energy_kJ_per_mol": 58.9, "changing_bonds_ang": ["Si–O 2.26"]}, {"between": ["the reactants' complex", "an adduct"], "is_a_saddle": true, "energy_kJ_per_mol": 62.4, "changing_bonds_ang": ["Si–O 2.23"]}, {"between": ["an adduct", "a side reaction's product"], "is_a_saddle": true, "energy_kJ_per_mol": 65.0, "changing_bonds_ang": ["Si–O 1.98", "O–H 1.20", "O–H 1.21"]}]}, "starts_in_the_search": 8840, "series": ["Si–OH, with OH or OSiH₃ on the centre, in which what changes is the number of OSiH₃ groups on the centre", "Si(OSiH₃)(OH)₂–OH with each etchant"], "structures_ang": {"the separate cluster": ["O -1.291 1.929 0.038", "Si -0.788 0.436 0.470", "O 0.247 0.451 1.739", "O -2.203 -0.311 0.795", "O 0.019 -0.307 -0.720", "Si 1.414 -0.958 -1.309", "H -0.630 2.605 -0.171", "H -0.037 0.858 2.571", "H -2.192 -1.245 1.052", "H 2.207 0.100 -1.977", "H 2.203 -1.549 -0.201", "H 1.050 -2.008 -2.287"], "the reactants' complex": ["O -1.378 -0.764 -0.678", "Si 0.252 -0.939 -0.768", "O 0.793 0.359 -1.621", "O 0.649 -2.301 -1.542", "Si 1.169 -3.866 -1.495", "O 0.841 -1.018 0.736", "O -0.185 2.888 -1.120", "O -0.828 2.527 1.319", "O -2.646 0.746 1.233", "O 1.242 1.210 2.263", "H -1.901 -0.760 -1.495", "H 1.721 0.387 -1.903", "H 2.255 -4.004 -0.496", "H 1.669 -4.217 -2.843", "H 0.037 -4.750 -1.129", "H 0.983 -0.211 1.288", "H -0.598 2.707 0.325", "H -0.947 3.066 -1.694", "H 0.157 2.005 -1.397", "H -1.586 1.822 1.328", "H -0.020 2.080 1.722", "H -2.258 0.112 0.583", "H -2.739 0.250 2.061", "H 1.213 1.036 3.219", "H 2.103 1.633 2.104"], "saddle 1": ["O 0.585 0.642 0.943", "Si -0.691 0.089 0.030", "O -2.121 0.913 0.010", "O -0.513 -1.399 -0.629", "Si -0.469 -2.159 -2.090", "O -0.160 0.948 -1.423", "O -1.696 0.483 3.825", "O 3.189 0.730 0.006", "O -1.390 -0.869 1.616", "O 2.079 0.936 -2.321", "H 0.624 0.346 1.865", "H -2.794 0.668 0.661", "H -1.626 -1.746 -2.921", "H 0.790 -1.835 -2.804", "H -0.531 -3.616 -1.833", "H -0.557 1.819 -1.576", "H 0.972 0.930 -1.903", "H -1.405 1.402 3.708", "H -2.622 0.550 4.107", "H 3.644 1.530 0.312", "H 2.307 0.740 0.449", "H -1.519 -0.365 2.485", "H -0.967 -1.719 1.820", "H 2.220 0.132 -2.850", "H 2.653 0.852 -1.486"], "intermediate 1": ["O -1.218 -1.431 -0.998", "Si -1.040 -0.029 -0.150", "O -2.150 1.186 -0.200", "O 0.239 0.116 0.855", "Si 1.844 0.376 1.077", "O -0.239 0.696 -1.604", "O -0.625 -2.356 2.933", "O 0.499 3.180 -1.528", "O -1.981 -0.780 1.380", "O 1.644 -0.589 -2.833", "H -1.582 -2.194 -0.526", "H -2.751 1.262 0.555", "H 2.182 -0.015 2.464", "H 2.633 -0.439 0.120", "H 2.156 1.812 0.871", "H 0.026 1.674 -1.576", "H 0.482 0.170 -2.089", "H -0.154 -3.040 2.429", "H 0.075 -1.863 3.392", "H -0.247 3.803 -1.532", "H 0.969 3.359 -0.697", "H -2.865 -1.164 1.256", "H -1.450 -1.404 1.982", "H 1.314 -1.316 -3.387", "H 2.239 -1.013 -2.193"], "saddle 2": ["O 1.572 -1.367 -0.241", "Si 0.461 -0.212 0.073", "O 0.007 0.191 1.610", "O -0.010 0.819 -1.105", "Si -1.052 0.966 -2.374", "O 2.025 1.128 0.364", "O -0.870 -1.371 -0.080", "O 4.149 -0.359 -0.282", "O -3.199 -0.987 0.434", "O -2.594 0.432 2.553", "H 2.524 -1.141 -0.310", "H 0.553 0.867 2.040", "H -0.879 -0.169 -3.312", "H -0.737 2.240 -3.059", "H -2.453 0.991 -1.887", "H 2.928 0.778 0.143", "H -0.720 -2.183 -0.588", "H 1.908 1.944 -0.152", "H -1.990 -1.195 0.131", "H 4.645 -0.230 -1.106", "H 4.805 -0.624 0.383", "H -3.604 -0.419 -0.243", "H -3.130 -0.430 1.272", "H -1.636 0.358 2.335", "H -2.704 -0.029 3.399"], "the products' complex": ["O 1.067 -1.029 -0.261", "Si 0.402 -0.441 1.090", "O -1.222 -0.677 1.009", "O 1.043 -1.220 2.351", "Si 1.938 -2.463 2.964", "O -1.292 1.467 -2.237", "O -2.671 -0.463 -1.312", "O 0.600 1.181 1.278", "O -0.864 2.969 -0.223", "O 1.042 0.326 -2.633", "H 1.049 -0.532 -1.115", "H -1.781 -0.385 1.746", "H 2.584 -1.989 4.208", "H 1.045 -3.607 3.261", "H 2.968 -2.872 1.979", "H -0.389 1.074 -2.451", "H -1.878 0.679 -1.907", "H -2.187 -0.655 -0.474", "H -2.603 -1.271 -1.845", "H -0.362 2.388 0.397", "H 1.475 1.532 1.504", "H -1.154 2.099 -1.428", "H -1.675 3.215 0.248", "H 1.793 0.933 -2.741", "H 1.070 -0.259 -3.408"]}, "run_times": ["search by a learned potential (OrbMol-v2) plus a model of solvation (25 atoms): 948 s on 32 vCPUs (AMD EPYC).", "convergence of saddles, with the descents to their ends, by B3LYP-D4 in C-PCM water, in PySCF, 8 runs (25 atoms): 521 to 1,811 s each on 8 vCPUs (AMD EPYC).", "relaxation of the lowest candidates by B3LYP-D4 in C-PCM water, in PySCF, 5 runs (25 atoms): 86 to 574 s each on 8 vCPUs (AMD EPYC, Intel Xeon).", "vibrations by B3LYP-D4 in C-PCM water, in PySCF, 6 runs (25 atoms): 482 to 741 s each on 16 vCPUs (AMD EPYC, Intel Xeon).", "def2-TZVPD single points in PySCF, in four functionals in SMD water, and in ωB97M-V also in C-PCM and a vacuum, 10 runs (3 to 25 atoms): 18 to 838 s each on 4 vCPUs (AMD EPYC, Intel Xeon).", "search by a learned potential (OrbMol-v2) plus a model of solvation, 2 runs (12 to 13 atoms): 74 to 310 s each on 16 vCPUs (AMD EPYC).", "relaxation of the lowest candidates by B3LYP-D4 in C-PCM water, in PySCF, 3 runs (3 to 13 atoms): 17 to 195 s each on 4 vCPUs (AMD EPYC).", "vibrations by B3LYP-D4 in C-PCM water, in PySCF, 3 runs (3 to 13 atoms): 7 to 177 s each on 4 vCPUs (AMD EPYC, Intel Xeon).", "search by a learned potential (OrbMol-v2) plus a model of solvation (3 atoms): 10 s on 4 vCPUs (AMD EPYC)."]}